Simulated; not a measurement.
{"series": "Ordered monolayers: R = undecyl; bare AlN(10-10); 2.59 molecules per nm²", "what_changes": "the head", "about": "These values are gathered from the members' own records, and the series may have further members that aren't given here. A pair of members is compared in the methods that have both. The methods disagree on it if two put it in opposite orders, each by more than any stated margin, and it's otherwise too close to tell if one is within that margin. Signs are counted likewise. A percentage is null where the mean size is within the margin. Agreement between methods doesn't show that they're right.", "quantities": [{"quantity": "the energy of the equation, per molecule, in eV", "methods_and_checks": ["Plane-wave PAW DFT in VASP 6.6.1, at 0 K with no vibrations. rev-vdW-DF2 relaxed the structures, and r²SCAN+rVV10, optB88-vdW and BEEF-vdW are single points on those. These calculations missed our marks against measured monolayers, as their changes of work function are off by 69 to 87%, mostly too negative, and their energies are unchecked. A second, harder search of 55 random layers found a packing over 0.1 eV lower for 3 of them, by up to 0.3 eV (16%). It moved their changes of work function, which depend strongly on the packing, by about 0.14 eV (12%) on average, and by up to 1.6 eV."], "members": [{"member": "R–COOH → RCOO* + H*", "rev-vdW-DF2": -5.28, "r²SCAN+rVV10": -5.57, "optB88-vdW": -5.75, "BEEF-vdW": -5.03}, {"member": "R–PO(OH)₂ → RPO₃H* + H*", "note": "Protons moved as it relaxed. In each cell the molecules have given 4 to the face, where by the equation they give 2. The values are of the relaxed structure.", "rev-vdW-DF2": -7.2, "r²SCAN+rVV10": -7.6, "optB88-vdW": -7.74, "BEEF-vdW": -6.85}, {"member": "R–SH → RS* + H*", "rev-vdW-DF2": -3.85, "r²SCAN+rVV10": -4.02, "optB88-vdW": -4.23, "BEEF-vdW": -3.39}], "agreement": {"margin": 0.1, "all methods": {"on_each_member's_sign": {"agree": 3, "disagree": 0}, "on_each_pair's_order": {"agree": 3, "disagree": 0}}, "r²SCAN+rVV10 against rev-vdW-DF2": {"on_each_member's_sign": {"agree": 3, "disagree": 0}, "on_each_pair's_order": {"agree": 3, "disagree": 0}, "mean_difference": -0.287, "mean_absolute_difference_as_percent_of_the_mean_size": 5.3, "mean_absolute_difference_in_changes_between_members_as_percent_of_their_mean_size": 6.9}, "optB88-vdW against rev-vdW-DF2": {"on_each_member's_sign": {"agree": 3, "disagree": 0}, "on_each_pair's_order": {"agree": 3, "disagree": 0}, "mean_difference": -0.463, "mean_absolute_difference_as_percent_of_the_mean_size": 8.5, "mean_absolute_difference_in_changes_between_members_as_percent_of_their_mean_size": 4.8}, "BEEF-vdW against rev-vdW-DF2": {"on_each_member's_sign": {"agree": 3, "disagree": 0}, "on_each_pair's_order": {"agree": 3, "disagree": 0}, "mean_difference": 0.353, "mean_absolute_difference_as_percent_of_the_mean_size": 6.5, "mean_absolute_difference_in_changes_between_members_as_percent_of_their_mean_size": 6.3}}}, {"quantity": "the change of work function, in eV", "methods_and_checks": ["Plane-wave PAW DFT in VASP 6.6.1, at 0 K with no vibrations. rev-vdW-DF2 relaxed the structures, and r²SCAN+rVV10, optB88-vdW and BEEF-vdW are single points on those. These calculations missed our marks against measured monolayers, as their changes of work function are off by 69 to 87%, mostly too negative, and their energies are unchecked. A second, harder search of 55 random layers found a packing over 0.1 eV lower for 3 of them, by up to 0.3 eV (16%). It moved their changes of work function, which depend strongly on the packing, by about 0.14 eV (12%) on average, and by up to 1.6 eV."], "members": [{"member": "R–COOH → RCOO* + H*", "rev-vdW-DF2": -1.44, "r²SCAN+rVV10": -1.46, "optB88-vdW": -1.45, "BEEF-vdW": -1.37}, {"member": "R–PO(OH)₂ → RPO₃H* + H*", "note": "Protons moved as it relaxed. In each cell the molecules have given 4 to the face, where by the equation they give 2. The values are of the relaxed structure.", "rev-vdW-DF2": 1.19, "r²SCAN+rVV10": 1.3, "optB88-vdW": 1.21, "BEEF-vdW": 1.36}, {"member": "R–SH → RS* + H*", "rev-vdW-DF2": -0.84, "r²SCAN+rVV10": -0.81, "optB88-vdW": -0.83, "BEEF-vdW": -0.76}], "agreement": {"margin": 0.3, "all methods": {"on_each_member's_sign": {"agree": 3, "disagree": 0}, "on_each_pair's_order": {"agree": 3, "disagree": 0}}, "r²SCAN+rVV10 against rev-vdW-DF2": {"on_each_member's_sign": {"agree": 3, "disagree": 0}, "on_each_pair's_order": {"agree": 3, "disagree": 0}, "mean_difference": 0.04, "mean_absolute_difference_as_percent_of_the_mean_size": 4.6, "mean_absolute_difference_in_changes_between_members_as_percent_of_their_mean_size": 4.9}, "optB88-vdW against rev-vdW-DF2": {"on_each_member's_sign": {"agree": 3, "disagree": 0}, "on_each_pair's_order": {"agree": 3, "disagree": 0}, "mean_difference": 0.00667, "mean_absolute_difference_as_percent_of_the_mean_size": 1.2, "mean_absolute_difference_in_changes_between_members_as_percent_of_their_mean_size": 1.1}, "BEEF-vdW against rev-vdW-DF2": {"on_each_member's_sign": {"agree": 3, "disagree": 0}, "on_each_pair's_order": {"agree": 3, "disagree": 0}, "mean_difference": 0.107, "mean_absolute_difference_as_percent_of_the_mean_size": 9.2, "mean_absolute_difference_in_changes_between_members_as_percent_of_their_mean_size": 3.8}}}]}